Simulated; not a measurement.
{"formula": "La3Ir2Sn7", "space_group": "Cmmm", "property": "Bader charges", "method": {"name": "r²SCAN, with Bader's analysis of the density", "program": "our DFT code", "known_error": "In our tests on over 100 crystals, our DFT code's and VASP's mean charges of an element differed by 0.01 e in the median, and by about 0.3 e at most, in perchlorates, where our DFT code's match a calculation with all the electrons."}, "notes": ["Sites are numbered by element in the order of the structure's list, and are given only where an element's atoms differ by 0.05 e or more.", "A Bader charge is not an oxidation state: in a salt it's usually smaller, and in an alloy it also counts how the atoms share the space.", "Our own script averages the atoms' charges, and gives any maximum of the density on a bond between two like atoms of a non-metal or metalloid to those atoms.", "Electrons between the atoms, as in an electride, count as an atom's unless the density has a maximum there.", "The values leave out spin–orbit coupling."], "structure": {"cell": {"a": 4.703, "b": 28.216, "c": 4.663}, "sites": [["La", "2a", 0, 0, 0], ["La", "4j", 0, 0.3182, 0.5], ["Ir", "4i", 0, 0.1293, 0], ["Sn", "2c", 0.5, 0, 0.5], ["Sn", "4i", 0, 0.2205, 0], ["Sn", "4i", 0, 0.413, 0], ["Sn", "4j", 0, 0.0862, 0.5]], "relaxed_in": "r²SCAN", "starting_structure": "a guess, made by putting other elements into another crystal's structure, and relaxing or resizing it with learned potentials"}, "values": {"mean_charges_e": {"La": 1.47, "Ir": -1.49, "Sn": -0.21}, "charges_of_unlike_sites_e": {"La1": 1.36, "La2": 1.53, "Sn1": -0.43, "Sn2": -0.56, "Sn3": 0.02, "Sn4": 0.04}, "mean_basin_volumes_Å3": {"La": 23.8, "Ir": 26.2, "Sn": 26.5}}, "ground_state": {"method": "r²SCAN", "program": "our DFT code", "energy_above_hull_meV_per_atom": 21, "magnetic_order": "none"}, "run_times": {"this_property": ["Our DFT code, r²SCAN single point with Bader charges (12 atoms, 288 k-points): 20 s on 16 vCPUs (AMD EPYC)."]}}